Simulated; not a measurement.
{"formula": "Na2RaSn", "space_group": "Pmmn", "property": "plasma frequency and Fermi velocity", "method": {"name": "r²SCAN", "program": "The DFT code and BoltzTraP2 26.3.1", "known_error": "In our tests on 28 metals, its plasma frequencies missed the measured ones by 13% in the median and were mostly too high, most of all in the magnets Fe and FeSn, at 1.7 and 2.6 times the measured."}, "notes": ["BoltzTraP2 interpolated the bands from 2052 irreducible k-points. The sums over the Fermi surface are at 300 K, without spin–orbit coupling. The plasma frequency is Drude's, unscreened. All electrons are taken to have one mean free path λ, which isn't calculated. Correlations that make electrons heavier are left out.", "The remaining notes are on the crystal's structure and ground state.", "Nearly all the compounds of Ra from which the hull is built are copies of like elements' compounds, so a missing competing phase is likelier than usual."], "caution": "Some of these results are doubtful; see the notes after them.", "values": {"plasma_frequency_eV": 0.39, "rms_fermi_velocity_1e5_m_per_s": 3.13, "resistivity_times_mean_free_path_1e-16_ohm_m2": null, "lowest_plasma_frequency_eV": 0.24, "highest_plasma_frequency_eV": 0.53, "resistivity_times_mean_free_path_along_best_axis_1e-16_ohm_m2": 684, "resistivity_times_mean_free_path_along_worst_axis_1e-16_ohm_m2": null}, "structure": {"origin_choice": 2, "cell": {"a": 5.56, "b": 7.045, "c": 7.712}, "sites": [["Na", "4e", 0.25, 0.0236, 0.0997], ["Ra", "2a", 0.25, 0.25, 0.5669], ["Sn", "2b", 0.25, 0.75, 0.7568]], "relaxed_in": "r²SCAN", "starting_structure": "a guess, made by putting other elements into another crystal's structure, with its cell estimated from like compounds, by learned potentials and a fit to DFT's volumes"}, "ground_state": {"method": "r²SCAN", "program": "dft", "energy_above_hull_meV_per_atom": 0, "magnetic_order": "none"}, "notes_on_the_results": {"notes": ["The plasma frequency is 0.53 eV along a, 0.34 along b and 0.24 along c, with a root mean square of 0.39. On their own k-mesh, these sums have 0.023 states per eV and atom at the Fermi level.", "The resistivity times λ is 684 × 10⁻¹⁶ Ω m² along a, 1600 along b and 2800 along c, with a harmonic mean of 1200. A product of over 999 isn't given as a value, since it is only rough, and the k-mesh's noise can make it far too low.", "In this method it has few carriers, whose number rests on a slight overlap of the bands, so these figures are only rough.", "The remaining notes are on the crystal's structure and ground state.", "The ground state's bands, in r²SCAN, touch or overlap only slightly, and that functional can close a real gap."]}, "run_times": {"this_property": ["r²SCAN single point with band energies (8 atoms, 160 k-points, bands at 54 k-points): 56 s on 4 vCPUs (Intel Xeon).", "r²SCAN single point with band energies, 8 runs (8 atoms, 160 k-points): from 21 s (bands at 128 k-points) to 3.0 min (bands at 2,052 k-points) on 16 vCPUs (Intel Xeon), summing to 7.3 min.", "BoltzTraP2, band interpolation and Boltzmann transport, 5 runs (8 atoms): from 3 s (4 bands, 54 irreducible k-points) to 28 s (5 bands, 2,052 irreducible k-points) on 4 vCPUs (AMD EPYC), summing to 42 s.", "Together these used 2.1 vCPU-hours."]}}